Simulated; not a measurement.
{"property": "nucleation of a metal on a surface: a small cluster, flat against heaped", "metal": "In", "atoms": 2, "substrate": "bare β-Si₃N₄(0001)", "series": ["In clusters on bare β-Si₃N₄(0001), by the number of atoms", "Clusters of 2 atoms on bare β-Si₃N₄(0001), by the metal", "Clusters of 2 In atoms, by the substrate"], "slab": "The slab was cut from the bulk crystal, with five atomic planes. Its lowest layers are held at the bulk's places, and their cut bonds are capped with H. Its top was annealed with the learned potential PET-MAD-S 1.6, and r²SCAN+rVV10 then chose among several forms. Its cell has 123 atoms. This is the cleaved face, whose threefold Si and twofold N atoms have states in the gap. The crystal's own narrow channels run straight through the slab, to its held back. So a structure in which the slab's atoms have moved far can count some of that gain as binding.", "method": "Plane-wave PAW DFT, with a dipole correction, a 2×2 k-mesh and 0.03 eV of Gaussian smearing, from which the energies are extrapolated to none. r²SCAN+rVV10 (cutoff 510 eV) chose the structures. PBEsol (510 eV) and rev-vdW-DF2 (510 eV) relaxed those again wherever they give a value, with no wider search. All are on r²SCAN+rVV10's lattice. HSE06+D3(BJ) (510 eV) gives single points on r²SCAN+rVV10's structures. In the DFT code each final energy had a search for lower electronic states with collinear spins, which doesn't try every magnetic order. There is no spin–orbit, zero-point or thermal term, and no vibrations were calculated. The free atom is in each method's lowest state, which needn't be the real atom's.", "search": "The learned potentials PET-MAD-S v1.6.0 and PET-OMat-S v1.0.0 (with D3) and a third one relaxed 350 random, grown and altered starts, and any that split or came within 4.3 Å of its periodic image was dropped. r²SCAN+rVV10 at 450 eV on a 1×1 k-mesh shifted off Γ began to relax 7 of their low structures, and went on with 1, of which 1 had the full settings. A potential also chose some of the relaxations' steps, but every structure here ends on DFT's own forces (at most 0.06 eV/Å, or 0.08 in the other relaxed methods).", "definitions": "A cluster is heaped if an atom sits on top of others, or stands over 1.2 Å above one and clearly further from the slab, so an upright one counts. Any other is called flat, and can be tilted, puckered or even three-dimensional. Either may be a saddle. One under which a bond of the slab has parted counts apart, as reacted. Reactions, alloying and defects weren't searched for. But for their difference, the energies are of the lower of flat and heaped, and a positive binding is a gain.", "known_errors": "This method missed our own marks against measurements. In r²SCAN+rVV10, dimers' binding on metals had a median error of 47% (0.09 eV; always guessing the measured median gives 34%), too strong in 6 of 14, with the right sign in 10 of 11 changes over 0.1 eV. Lone atoms' binding, nearly all on metals, had a median error of 26% (0.53 eV; always guessing the measured median gives 15%), too strong in 21 of 26, with the right sign in 48 of 62 changes over 0.1 eV. Whether the flat cluster of six is the lower gave the observed wetting in 50 of 59 pairs, and wrongly said 'wets' in 9 and 'does not wet' in 0, while guessing that metals alone are wetted gets 50. No nitride, silica or passivated face was among these. A search of twice the effort from another seed, on 25 random pairs of this sort, ended over 0.1 eV lower for 8 of 129 structures and as much higher for 1 (by at most 1.2 eV, or 11% of that one's binding against free atoms). It found 6 forms that the first hadn't, and missed 3. With a denser mesh (and a metal one layer thicker) or a wider sheet, the binding per atom of 12 clusters of four against free atoms moved by at most 0.09 eV (2%). Heaped less flat moved by at most 0.11 eV (10% of its mean size), but for one case whose new search missed the lowest heap, by 2.0 eV.", "energies_eV": {"binding per atom, against lone adatoms": {"r²SCAN+rVV10": 0.33, "PBEsol": 0.43, "rev-vdW-DF2": 0.28, "HSE06+D3(BJ)": 0.36}, "binding of the last atom, against a lone adatom": {"r²SCAN+rVV10": 0.66, "PBEsol": 0.85, "rev-vdW-DF2": 0.55, "HSE06+D3(BJ)": 0.72}, "binding per atom, against free atoms": {"r²SCAN+rVV10": 3.43, "PBEsol": 3.39, "rev-vdW-DF2": 3.17, "HSE06+D3(BJ)": 3.44}}, "agreement_on_the_sign": {"binding per atom, against lone adatoms": "all 4 methods agree"}, "forms_not_found": {"heaped": "The potentials' search gave no heaped structure, so DFT tried none."}, "structures_in_r²SCAN+rVV10": {"surface_cell_ang": [[13.16, 0.0], [-6.58, 11.4]], "flat": {"shape": "a line", "raised_atoms": 0, "distances_between_neighbours_ang": [2.81], "each_atom's_nearest_in_the_slab_ang": ["N 2.45, N 2.58, Si 2.62", "N 2.35, Si 2.62"], "heights_over_the_clean_slab's_highest_atom_but_H_ang": [1.2, 1.24], "largest_move_of_a_slab_atom_but_H_ang": 0.35, "bader_charge_e": 1.18, "atoms'_Hirshfeld_moments_muB": [0.0, 0.0], "moment_of_the_cell_muB": 0.0, "highest_filled_and_lowest_empty_level_on_the_mesh_from_the_vacuum_eV": [-5.05, -3.17], "binding_within_the_cluster_lifted_off_and_frozen_eV": 1.34, "binding_of_that_frozen_cluster_to_the_slab_eV": 5.52, "distance_to_its_periodic_image_ang": 10.4, "atoms_from_its_middle_ang": ["In 1.40 -0.04 -0.02", "In -1.40 0.04 0.02"], "nearest_slab_atoms_ang": ["N -2.13 -1.63 -1.47", "N 1.99 -1.95 -1.44", "N 0.20 1.72 -1.47", "Si -3.01 1.53 -1.42", "Si 3.40 0.91 -1.42", "Si -1.71 -0.79 -2.92", "Si 0.74 0.97 -2.92", "N 2.44 0.75 -2.93", "N -2.39 0.79 -2.93", "N 0.02 -0.62 -2.85", "N 4.45 -0.60 -1.24", "Si 3.61 -2.00 -1.70"]}}, "states_in_HSE06+D3(BJ)": {"flat": {"moment_of_the_cell_muB": 0.0, "highest_filled_and_lowest_empty_level_on_the_mesh_from_the_vacuum_eV": [-5.31, -2.93]}, "clean slab": {"band_edges_from_the_vacuum_on_a_3x3_mesh_through_Gamma_eV": [-6.75, -3.02]}}, "lone_adatom": {"binding_against_the_free_atom_eV": {"r²SCAN+rVV10": 3.1, "PBEsol": 2.97, "rev-vdW-DF2": 2.89, "HSE06+D3(BJ)": 3.07}, "in_r²SCAN+rVV10": {"each_atom's_nearest_in_the_slab_ang": ["N 2.51, N 2.64, Si 2.79"], "heights_over_the_clean_slab's_highest_atom_but_H_ang": [1.33], "largest_move_of_a_slab_atom_but_H_ang": 0.33, "bader_charge_e": 0.64, "atoms'_Hirshfeld_moments_muB": [0.4], "moment_of_the_cell_muB": 1.0, "highest_filled_and_lowest_empty_level_on_the_mesh_from_the_vacuum_eV": [-5.09, -3.7]}}, "free_atom's_unpaired_electrons": {"r²SCAN+rVV10": 1.0, "PBEsol": 1.0, "rev-vdW-DF2": 1.0, "HSE06+D3(BJ)": 1.0}, "clean_slab_in_r²SCAN+rVV10": {"band_edges_from_the_vacuum_on_a_3x3_mesh_through_Gamma_eV": [-6.19, -3.34]}, "run_times": ["relaxations with a learned potential, and not DFT, 5 runs (124 to 125 atoms): 1 to 18 s each on one shared H100.", "search for a cluster's structures on the learned potential PET-MAD-S v1.6.0, 2 runs (124 to 125 atoms): 334 to 949 s each on 8 vCPUs (AMD EPYC).", "search for a cluster's structures on the learned potential PET-OMat-S v1.0.0, 2 runs (124 to 125 atoms): 223 to 432 s each on 8 vCPUs (AMD EPYC).", "r²SCAN+rVV10 points of a first look at a cluster, in the DFT code, 5 runs (124 to 125 atoms): 131 to 356 s each on 8 vCPUs (AMD EPYC, AMD EPYC 9755, Intel Xeon).", "r²SCAN+rVV10 points of a first look at a cluster (first steps chosen on PET-MAD-S v1.6.0, corrected to them), in the DFT code, 7 runs (124 to 125 atoms): 118 to 2,339 s each on 8 vCPUs (AMD EPYC, AMD EPYC 9755, Intel Xeon).", "r²SCAN+rVV10 points of a first look at a cluster (first steps chosen on PET-OMat-S v1.0.0, corrected to them), in the DFT code, 3 runs (124 to 125 atoms): 261 to 783 s each on 8 vCPUs (AMD EPYC, Intel Xeon).", "r²SCAN+rVV10 points that relax a cluster, in the DFT code, 2 runs (124 to 125 atoms): 89 to 355 s each on 8 vCPUs (Intel Xeon).", "r²SCAN+rVV10 points that relax a cluster, with the search for lower states, in the DFT code, 2 runs (124 to 125 atoms): 148 to 177 s each on 16 vCPUs (AMD EPYC).", "PBEsol points that relax a cluster, with the search for lower states, in the DFT code (125 atoms): 116 s on 16 vCPUs (Intel Xeon).", "rev-vdW-DF2 points that relax a cluster, with the search for lower states, in the DFT code (125 atoms): 164 s on 16 vCPUs (Intel Xeon).", "HSE06+D3(BJ) single point of a cluster on its slab, with the search for lower states, in the DFT code (125 atoms): 740 s on 32 vCPUs (Intel Xeon).", "r²SCAN+rVV10 single points of a cluster lifted off its slab, with the search for lower states, in the DFT code (2 atoms): 387 s on 8 vCPUs (Intel Xeon).", "r²SCAN+rVV10 relaxation of a clean slab (123 atoms): 102 s on 16 vCPUs (AMD EPYC).", "test of whether clusters break a slab's bonds, on the learned potential PET-MAD-S v1.6.0 (127 atoms): 338 s on 4 vCPUs (Intel Xeon).", "test of whether clusters break a slab's bonds, on the learned potential PET-OMat-S v1.0.0 (127 atoms): 200 s on 4 vCPUs (Intel Xeon).", "drawing of a cluster's random starts, 14 runs (124 to 129 atoms): 3 to 5 s each on 4 vCPUs (AMD EPYC, Intel Xeon).", "r²SCAN+rVV10 points that relax a cluster (first steps chosen on PET-MAD-S v1.6.0, corrected to them), in the DFT code, 3 runs (124 atoms): 214 to 350 s each on 8 vCPUs (Intel Xeon).", "r²SCAN+rVV10 points that relax a cluster, with the search for lower states (first steps chosen on PET-MAD-S v1.6.0, corrected to them), in the DFT code (124 atoms): 287 s on 16 vCPUs (AMD EPYC).", "PBEsol relaxation of a clean slab, 2 runs (123 atoms): 16 to 69 s each on 16 vCPUs (AMD EPYC).", "PBEsol points that relax a cluster, with the search for lower states (first steps chosen on PET-MAD-S v1.6.0, corrected to them), in the DFT code (124 atoms): 562 s on 16 vCPUs (Intel Xeon).", "rev-vdW-DF2 relaxation of a clean slab, 2 runs (123 atoms): 26 to 96 s each on 16 vCPUs (AMD EPYC).", "rev-vdW-DF2 points that relax a cluster, with the search for lower states (first steps chosen on PET-MAD-S v1.6.0, corrected to them), in the DFT code (124 atoms): 298 s on 16 vCPUs (AMD EPYC).", "HSE06+D3(BJ) single point of a cluster on its slab, with the search for lower states, in the DFT code (124 atoms): 48 s on one H100.", "r²SCAN+rVV10 single point of a clean slab, with the search for lower states, in the DFT code (123 atoms): 106 s on 16 vCPUs (AMD EPYC).", "r²SCAN+rVV10 states of a free atom in the DFT code (1 atoms): 201 s on 8 vCPUs (AMD EPYC).", "r²SCAN+rVV10 single point of a clean slab, for its band edges, in the DFT code (123 atoms): 8 s on one H200.", "PBEsol single point of a clean slab, with the search for lower states, in the DFT code (123 atoms): 71 s on 16 vCPUs (AMD EPYC).", "PBEsol states of a free atom in the DFT code (1 atoms): 118 s on 8 vCPUs (AMD EPYC).", "rev-vdW-DF2 single point of a clean slab, with the search for lower states, in the DFT code (123 atoms): 98 s on 16 vCPUs (AMD EPYC).", "rev-vdW-DF2 states of a free atom in the DFT code (1 atoms): 142 s on 8 vCPUs (AMD EPYC).", "HSE06+D3(BJ) single point of a clean slab, with the search for lower states, in the DFT code (123 atoms): 38 s on one H100.", "HSE06+D3(BJ) states of a free atom in the DFT code (1 atoms): 234 s on 8 vCPUs (AMD EPYC).", "HSE06+D3(BJ) single point of a clean slab, for its band edges, in the DFT code (123 atoms): 11 s on one H100."]}